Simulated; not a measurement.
{"series": "S in place of Nb at the dislocations of Nb", "what_changes": "the dislocation", "about": "These values are gathered from the members' own records, and the series may have further members that aren't given here. A pair of members is compared in the methods that have both. The methods disagree on it if two put it in opposite orders, each by more than any stated margin, and it's otherwise too close to tell if one is within that margin. Signs are counted likewise. A percentage is null where the mean size is within the margin. Agreement between methods doesn't show that they're right.", "quantities": [{"quantity": "the binding energy at the best place found, in eV (positive for attraction)", "methods_and_checks": ["Plane-wave PAW DFT, on periodic arrays of dislocations 1 to 4 nm apart. PBEsol relaxed the structures, or RPBE those of Fe, Co and Ni, and the other methods are single points. This kind of calculation narrowly missed its check against measurements. r²SCAN gave 9 of 13 bindings within a factor of 1.5 (median error 18%), while H in Al, N in Fe, O in Ta and Ag in Al were 36 to 70% too weak. Differences between like cases had 13 of 16 signs right, but a median error of 53%, where 50% was allowed. That covers only the hosts Al, Fe, Ni, Cu, Ag, Ta and W."], "members": [{"member": "1/2⟨111⟩ edge dislocation", "PBEsol": 1.31, "r²SCAN": 1.32, "RPBE": 1.25}, {"member": "1/2⟨111⟩ screw dislocation", "PBEsol": 0.86, "r²SCAN": 0.9, "RPBE": 0.86}, {"member": "1/2⟨111⟩ 71° mixed dislocation", "PBEsol": 1.38, "r²SCAN": 1.4, "RPBE": 1.33}], "agreement": {"margin": 0.03, "all methods": {"on_each_member's_sign": {"agree": 3, "disagree": 0}, "on_each_pair's_order": {"agree": 3, "disagree": 0}}, "r²SCAN against PBEsol": {"on_each_member's_sign": {"agree": 3, "disagree": 0}, "on_each_pair's_order": {"agree": 3, "disagree": 0}, "mean_difference": 0.0233, "mean_absolute_difference_as_percent_of_the_mean_size": 2.0, "mean_absolute_difference_in_changes_between_members_as_percent_of_their_mean_size": 5.8}, "RPBE against PBEsol": {"on_each_member's_sign": {"agree": 3, "disagree": 0}, "on_each_pair's_order": {"agree": 3, "disagree": 0}, "mean_difference": -0.0367, "mean_absolute_difference_as_percent_of_the_mean_size": 3.1, "mean_absolute_difference_in_changes_between_members_as_percent_of_their_mean_size": 11.5}}}]}